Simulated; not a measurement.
{"material": "Fm-3m HgF₂(111) on P6₃/mmc ScAl₃C₃(0001)", "family": "junctions of semiconductors and insulators", "design": {"substrate": "ScAl3C3", "film": "HgF2", "fit": 1}, "method": "One abrupt interface between two stoichiometric slabs in vacuum, at 0 K, with the film strained to the substrate. Indices are on the axes of each space group's standard setting. Each crystal was relaxed beforehand in r²SCAN+rVV10 in VASP. The learned potential PET-MAD ranked its faces and endings, and with D3 chose the arrangement, and but for magnetic metals and some other magnets set the film's thinning and inner displacements and each slab's far face, which DFT holds as they are. r²SCAN+rVV10 in our DFT code (PAW, 480 eV, dipole correction) relaxed up to 6 Å on each side of the interface, and the same atoms of each slab alone, for up to three pairs of endings. The values are those of the pair with the highest work of separation less the cost of its two cuts, which is the potential's less what the bare slabs gain in DFT. Band edges are those of the unstrained bulk crystals in HSE06, plus any spin–orbit shift from r²SCAN in VASP, lined up by the atoms' potentials in each slab's middle, and followed to the interface along any field there.", "check_against_measurements": {"summary": "The valence offsets were compared with published measurements on 103 pairs, whatever face was measured, and the conduction offsets on 40, many of them derived from measured gaps. They were 0.91 and 0.93 eV off (root mean square). Half of the valence offsets were within 0.38 eV, but 19 missed by over 1 eV, and the worst by 3.9 eV. Sorted afterwards, those with a face that is said to be made neutral by a partly filled plane, or with a warning of a field, did no better than predicting no change, and those with a gap of over 6 eV were about 1.2 eV off. The work and the dipole are unchecked. About a fifth of the library was added after this comparison: most of its magnets, ordered alloys and semimetals, every crystal of over 24 atoms, and those with Pr, Nd or a noble gas.", "properties": {"valence offset": {"bar": "missed, with a mean error in a change of 0.92 eV, against a bar of 0.35 and 1.76 for predicting no change", "least_change_taken_as_resolved": "0.95 eV"}, "conduction offset": {"bar": "missed, with a mean error in a change of 0.70 eV, against a bar of 0.35 and 1.42 for predicting no change", "least_change_taken_as_resolved": "0.95 eV"}}}, "known_limit": "Our DFT code often warns that a k-mesh, which is shifted off Γ, lacks the crystal's symmetry. For 107 bulk crystals with that warning, the HSE06 gaps were within 0.1 eV of VASP's. Its effect on the slabs is untested.", "warnings": ["Nothing tests how far the two crystals would react in time, or whether this interface could be grown. Other faces, endings or oxygen contents can give very different values."], "caution": "Some of these results are doubtful; see the notes after them.", "substrate": {"formula": "ScAl3C3", "space_group": "P6_3/mmc", "lattice_lengths_A": [3.342, 3.342, 16.691], "face": "(0001)", "cells_in_the_ending": 2, "outer_planes_before_relaxing": "Sc, C₂ at 1.5 Å, Al₂ at 2.2 Å", "on_the_relaxed_bare_face": "each element's outermost atom lies at a depth of 0.0 Å for Sc, 1.0 Å for C and 1.7 Å for Al", "hse06_gap_eV": 0.73, "r2scan_rvv10_gap_without_spin_orbit_coupling_eV": 0.26, "spin_orbit_coupling_included": false, "bare_ionisation_energy_eV": 2.18, "bare_electron_affinity_eV": 1.45}, "film": {"formula": "HgF2", "space_group": "Fm-3m", "lattice_lengths_A": [5.54, 5.54, 5.54], "face": "(111)", "cells_in_the_ending": 1, "outer_planes_before_relaxing": "F, Hg at 0.8 Å, F at 1.6 Å", "on_the_relaxed_bare_face": "each element's outermost atom lies at a depth of 0.0 Å for F and 0.8 Å for Hg", "note": "The lattice lengths are the unstrained crystal's, and the bare levels the strained film's.", "hse06_gap_eV": 2.48, "r2scan_rvv10_gap_without_spin_orbit_coupling_eV": 1.44, "spin_orbit_coupling_included": true, "bare_ionisation_energy_eV": 8.83, "bare_electron_affinity_eV": 6.34}, "fit": "3 cells of HgF₂(111) on 4 of ScAl₃C₃(0001), with [11-2] along [11-20], in 38.7 Å² and 147 atoms; the film is strained by −1.5% and −1.5% in the plane and +2.5% along its normal", "values": {"valence_offset_eV": -2.72, "conduction_offset_eV": -0.96, "work_of_separation_J_per_m2": 3.36, "shortest_distance_across_A": 2.02, "interface_dipole_eV": 3.93, "alignment": "a broken gap (type III), with the lower conduction edge in HgF₂ and the higher valence edge in ScAl₃C₃"}, "standard_errors": {"valence_offset_eV": 0.2, "conduction_offset_eV": 0.2, "interface_dipole_eV": 0.2}, "definitions": {"valence_offset_eV": "The film's valence edge less the substrate's.", "conduction_offset_eV": "The film's conduction edge less the substrate's.", "work_of_separation_J_per_m2": "The energy to part the interface into two relaxed slabs, with the film still strained.", "shortest_distance_across_A": "The shortest distance between an atom of the substrate and one of the film.", "interface_dipole_eV": "How far joining raises the film's levels against the substrate's, from where a common vacuum level puts them.", "standard_errors": "Rough allowances for tied endings, a field in a slab, charge in r²SCAN's bands or a semimetal's gap on the k-mesh. They aren't statistical, and leave out the method's own error."}, "search": ["the learned potential PET-MAD, with D3's dispersion, relaxed 32 placings, and has a work of separation of 3.85 J/m² for this one", "ScAl₃C₃(0001) is made neutral by a partly filled outer plane, and ends, before relaxing and in 2 cells of its face, in Sc, C₂ at 1.5 Å, Al₂ at 2.2 Å", "HgF₂ ends, before relaxing and in one cell of its face, in F, Hg at 0.8 Å, F at 1.6 Å"], "other_endings": [], "bonding": "shortest distance across 2.02 Å (F–Sc, the film's atom first); contacts within 1.17 times their covalent radii and 0.7 Å of both atoms' shortest: F–Sc 18.1 per nm² at 2.02–2.15 Å", "structure": {"cell_A": [[-6.685, 0.0, 0.0], [3.342, -5.789, 0.0], [0.0, 0.0, 64.0]], "symbols": "Sc C C Al Al Al C Al C Al Al C C Sc Sc C C Al Al Al C Al C Al Al C C Sc Sc C C Al Al Al C Al C Al Al C C Sc Sc C C Al Al Al C Al C Al Al C C Sc Sc C C Al Al Al C Al C Al Al C C Sc Sc C C Al Al Al C Al C Al Al C C Sc F Hg F F Hg F F Hg F F Hg F F Hg F F Hg F F Hg F F Hg F F Hg F F Hg F F Hg F F Hg F F Hg F F Hg F F Hg F F Hg F F Hg F F Hg F F Hg F F Hg F F Hg F", "substrate_atoms": 84, "positions_from_the_learned_potential_A": [[-4.89, -2.82, 7.62], [0.09, -1.88, 8.66], [-1.76, -4.87, 8.87], [-1.77, -1.02, 9.26], [-3.25, -3.8, 9.51], [-0.01, -1.94, 11.38], [-1.67, -0.97, 11.38], [-1.67, -4.82, 11.42], [-3.35, -3.87, 11.47], [-1.67, -0.96, 13.44], [-3.34, -3.86, 13.44], [0.0, -1.93, 14.15], [-1.67, -4.82, 14.15], [1.67, -2.89, 15.61], [-1.67, -2.89, 15.61], [-1.67, -0.96, 17.06], [-3.34, -3.86, 17.06], [0.0, -1.93, 17.77], [-1.67, -4.82, 17.77], [-1.67, -0.96, 19.78], [0.0, -1.93, 19.78], [-3.34, -3.86, 19.78], [-1.67, -4.82, 19.78], [0.0, -1.93, 21.79], [-1.67, -4.82, 21.79], [-1.67, -0.96, 22.5], [-3.34, -3.86, 22.5], [1.67, -2.89, 23.95], [-1.67, -2.89, 23.95], [0.0, -1.93, 25.41], [-1.67, -4.82, 25.41], [-1.67, -0.96, 26.12], [-3.34, -3.86, 26.12], [0.02, -1.92, 28.37], [-1.67, -0.97, 28.1], [-1.67, -4.85, 28.36], [-3.34, -3.86, 28.11], [-1.67, -0.88, 30.17], [-3.41, -3.91, 30.18], [-0.07, -1.97, 30.57], [-1.67, -4.75, 30.55], [-1.67, -2.88, 32.07], [-3.22, -5.72, 7.62], [1.76, -4.77, 8.66], [-3.43, -1.98, 8.87], [-0.1, -3.92, 9.26], [-4.92, -0.91, 9.51], [1.66, -4.83, 11.38], [0.0, -3.86, 11.38], [-3.34, -1.93, 11.42], [-5.02, -0.97, 11.47], [0.0, -3.86, 13.44], [-5.01, -0.96, 13.44], [1.67, -4.82, 14.15], [-3.34, -1.93, 14.15], [0.0, 0.0, 15.61], [-3.34, -0.0, 15.61], [0.0, -3.86, 17.06], [-5.01, -0.96, 17.06], [1.67, -4.82, 17.77], [-3.34, -1.93, 17.77], [0.0, -3.86, 19.78], [1.67, -4.82, 19.78], [-5.01, -0.96, 19.78], [-3.34, -1.93, 19.78], [1.67, -4.82, 21.79], [-3.34, -1.93, 21.79], [0.0, -3.86, 22.5], [-5.01, -0.96, 22.5], [0.0, 0.0, 23.95], [-3.34, -0.0, 23.95], [1.67, -4.82, 25.41], [-3.34, -1.93, 25.41], [0.0, -3.86, 26.12], [-5.01, -0.96, 26.12], [1.67, -4.83, 28.23], [0.0, -3.86, 28.1], [-3.36, -1.92, 28.37], [-5.01, -0.97, 28.11], [0.08, -3.9, 30.17], [-5.01, -0.97, 30.39], [1.67, -4.83, 30.68], [-3.27, -1.97, 30.55], [1.68, -4.84, 32.85], [0.32, -1.39, 56.38], [-0.79, -3.32, 55.58], [1.44, -3.32, 54.75], [-0.79, -3.32, 53.1], [1.44, -3.32, 52.3], [0.32, -1.39, 51.47], [1.44, -3.32, 49.84], [0.32, -1.39, 49.02], [-0.79, -3.32, 48.19], [0.32, -1.39, 46.56], [-0.79, -3.32, 45.74], [1.43, -3.32, 44.91], [-0.79, -3.32, 43.28], [1.43, -3.32, 42.46], [0.32, -1.39, 41.63], [1.46, -3.36, 39.89], [0.32, -1.41, 39.17], [-0.82, -3.35, 38.35], [0.43, -2.03, 36.09], [-0.49, -3.91, 35.97], [-3.24, -3.88, 33.09], [-3.02, -3.32, 56.38], [2.55, -5.25, 55.58], [-1.9, -5.25, 54.75], [2.55, -5.25, 53.1], [-1.9, -5.25, 52.3], [-3.02, -3.32, 51.47], [-1.91, -5.25, 49.84], [-3.02, -3.32, 49.02], [2.55, -5.25, 48.19], [-3.02, -3.32, 46.56], [2.55, -5.25, 45.74], [-1.91, -5.25, 44.91], [2.55, -5.25, 43.28], [-1.91, -5.25, 42.46], [-3.02, -3.32, 41.63], [-1.98, -5.27, 39.88], [-3.03, -3.3, 39.23], [2.56, -5.22, 37.98], [-2.86, -2.57, 35.82], [-2.96, -5.15, 35.98], [-0.07, -3.85, 33.16], [0.32, -5.25, 56.38], [-4.13, -1.39, 55.58], [-1.9, -1.39, 54.75], [-4.13, -1.39, 53.1], [-1.9, -1.39, 52.3], [0.32, -5.25, 51.47], [-1.91, -1.39, 49.84], [0.32, -5.25, 49.02], [-4.14, -1.39, 48.19], [0.32, -5.25, 46.56], [-4.14, -1.39, 45.74], [-1.91, -1.39, 44.91], [-4.13, -1.39, 43.28], [-1.91, -1.39, 42.46], [0.32, -5.25, 41.63], [-1.87, -1.34, 39.89], [0.31, -5.26, 39.27], [-4.13, -1.37, 38.3], [1.77, -4.85, 34.96], [-3.98, -0.82, 35.9], [-1.7, -1.04, 33.12]], "relaxed_positions_A": [[-4.89, -2.82, 7.62], [0.09, -1.88, 8.66], [-1.76, -4.87, 8.87], [-1.77, -1.02, 9.26], [-3.25, -3.8, 9.51], [-0.01, -1.94, 11.38], [-1.67, -0.97, 11.38], [-1.67, -4.82, 11.42], [-3.35, -3.87, 11.47], [-1.67, -0.96, 13.44], [-3.34, -3.86, 13.44], [0.0, -1.93, 14.15], [-1.67, -4.82, 14.15], [1.67, -2.89, 15.61], [-1.67, -2.89, 15.61], [-1.67, -0.96, 17.06], [-3.34, -3.86, 17.06], [0.0, -1.93, 17.77], [-1.67, -4.82, 17.77], [-1.67, -0.96, 19.78], [0.0, -1.93, 19.78], [-3.34, -3.86, 19.78], [-1.67, -4.82, 19.78], [0.0, -1.93, 21.79], [-1.67, -4.82, 21.79], [-1.67, -0.96, 22.5], [-3.34, -3.86, 22.5], [1.67, -2.89, 23.95], [-1.67, -2.89, 23.95], [0.0, -1.93, 25.41], [-1.67, -4.82, 25.41], [-1.67, -0.96, 26.12], [-3.34, -3.86, 26.12], [0.01, -1.93, 28.4], [-1.67, -0.96, 28.11], [-1.67, -4.84, 28.4], [-3.34, -3.87, 28.1], [-1.67, -0.88, 30.19], [-3.42, -3.91, 30.19], [-0.08, -1.98, 30.6], [-1.67, -4.74, 30.59], [-1.68, -2.89, 32.14], [-3.22, -5.72, 7.62], [1.76, -4.77, 8.66], [-3.43, -1.98, 8.87], [-0.1, -3.92, 9.26], [-4.92, -0.91, 9.51], [1.66, -4.83, 11.38], [0.0, -3.86, 11.38], [-3.34, -1.93, 11.42], [-5.02, -0.97, 11.47], [0.0, -3.86, 13.44], [-5.01, -0.96, 13.44], [1.67, -4.82, 14.15], [-3.34, -1.93, 14.15], [0.0, 0.0, 15.61], [-3.34, 0.0, 15.61], [0.0, -3.86, 17.06], [-5.01, -0.96, 17.06], [1.67, -4.82, 17.77], [-3.34, -1.93, 17.77], [0.0, -3.86, 19.78], [1.67, -4.82, 19.78], [-5.01, -0.96, 19.78], [-3.34, -1.93, 19.78], [1.67, -4.82, 21.79], [-3.34, -1.93, 21.79], [0.0, -3.86, 22.5], [-5.01, -0.96, 22.5], [0.0, 0.0, 23.95], [-3.34, 0.0, 23.95], [1.67, -4.82, 25.41], [-3.34, -1.93, 25.41], [0.0, -3.86, 26.12], [-5.01, -0.96, 26.12], [1.67, -4.83, 28.23], [0.01, -3.86, 28.1], [-3.35, -1.93, 28.4], [-5.01, -0.97, 28.13], [0.08, -3.9, 30.19], [-5.01, -0.97, 30.4], [1.67, -4.83, 30.71], [-3.26, -1.98, 30.6], [1.68, -4.84, 32.88], [0.3, -1.37, 56.33], [-0.81, -3.3, 55.52], [1.42, -3.3, 54.69], [-0.81, -3.3, 53.04], [1.42, -3.3, 52.24], [0.3, -1.37, 51.41], [1.41, -3.3, 49.78], [0.3, -1.37, 48.96], [-0.82, -3.3, 48.13], [0.3, -1.37, 46.5], [-0.82, -3.3, 45.68], [1.41, -3.3, 44.85], [-0.81, -3.3, 43.22], [1.41, -3.3, 42.4], [0.3, -1.37, 41.57], [1.43, -3.32, 39.89], [0.29, -1.38, 39.14], [-0.82, -3.28, 38.25], [0.46, -1.99, 35.9], [-0.4, -3.94, 35.95], [-3.22, -3.91, 33.15], [-3.04, -3.3, 56.33], [2.53, -5.23, 55.52], [-1.93, -5.23, 54.69], [2.53, -5.23, 53.04], [-1.93, -5.23, 52.24], [-3.05, -3.3, 51.41], [-1.93, -5.23, 49.78], [-3.04, -3.3, 48.96], [2.53, -5.23, 48.13], [-3.04, -3.3, 46.5], [2.53, -5.23, 45.68], [-1.93, -5.23, 44.85], [2.53, -5.23, 43.22], [-1.93, -5.23, 42.4], [-3.05, -3.3, 41.57], [-1.98, -5.24, 39.84], [-3.05, -3.29, 39.16], [2.47, -5.21, 37.99], [-2.84, -2.63, 35.85], [-2.95, -5.16, 36.04], [-0.08, -3.84, 33.21], [0.3, -5.23, 56.33], [-4.15, -1.37, 55.52], [-1.93, -1.37, 54.69], [-4.15, -1.37, 53.04], [-1.93, -1.37, 52.24], [0.3, -5.23, 51.41], [-1.93, -1.37, 49.78], [0.3, -5.23, 48.96], [-4.16, -1.37, 48.13], [0.3, -5.23, 46.5], [-4.16, -1.37, 45.68], [-1.93, -1.37, 44.85], [-4.16, -1.37, 43.22], [-1.93, -1.37, 42.4], [0.3, -5.23, 41.57], [-1.91, -1.34, 39.89], [0.31, -5.23, 39.2], [-4.16, -1.4, 38.24], [1.76, -4.84, 34.99], [-3.93, -0.83, 35.92], [-1.72, -1.05, 33.17]], "largest_force_eV_per_A": 0.049}, "notes_on_the_results": {"warnings": ["Alone, the slab of ScAl₃C₃ has states deep in its gap, as a face that isn't fully reconstructed does. Its bare levels, the dipole and the work may therefore be far from a real surface's, and so may the line-up where the crystals hardly bond.", "The slab of HgF₂ carries a field, by which its levels are put 0.35 eV lower at the interface than in its middle. The values are less sure for that.", "In r²SCAN's narrower gaps the two crystals' bands overlap, so charge that passes between them may make the offsets too small.", "The joined cell has rearranged, moving an atom of Sc in ScAl₃C₃ by 2.0 Å and an atom of F in HgF₂ by 2.9 Å, and another search could end elsewhere.", "The crystals have begun to react or mix, and the values include that. These atoms have lost at least half of their shortest bonds to their own crystal, and are bonded to the other: 1 Sc of ScAl₃C₃ (from C to F) and 3 F of HgF₂ (from Hg to Sc).", "Alone, the slab of ScAl₃C₃ has rearranged, moving an atom of Sc by 3.2 Å. Its bare levels are that slab's, and the work is measured against it."]}, "run_times": ["structure search with the learned potential PET-MAD and D3 (147 atoms): 551 s on 16 vCPUs (AMD EPYC).", "r²SCAN+rVV10 potentials and edges of a bulk crystal in our DFT code, 2 runs (3 to 14 atoms): 5 to 11 s each on 16 vCPUs (AMD EPYC, Intel Xeon).", "HSE06 band edges of a bulk crystal in our DFT code, 2 runs (3 to 14 atoms): 7 s each on 16 vCPUs (AMD EPYC).", "r²SCAN+rVV10 relaxation of a slab in our DFT code, 2 runs (63 to 147 atoms): 403 to 1,258 s each on 16 vCPUs (Intel Xeon).", "r²SCAN+rVV10 single point of a slab in our DFT code, 2 runs (63 to 147 atoms): 82 to 454 s each on 16 vCPUs (Intel Xeon).", "r²SCAN+rVV10 relaxation of a slab in our DFT code (84 atoms): 576 s on 16 vCPUs (Intel Xeon).", "r²SCAN+rVV10 single point of a slab in our DFT code (84 atoms): 150 s on 16 vCPUs (Intel Xeon)."]}